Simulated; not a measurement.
{"series": "Adsorption of MoOCl4 on monoclinic HfO₂(-111)", "what_changes": "how the surface is ended", "about": "These values are gathered from the members' own records, and the series may have further members that aren't given here. A pair of members is compared in the methods that have both. The methods disagree on it if two put it in opposite orders, each by more than any stated margin, and it's otherwise too close to tell if one is within that margin. Signs are counted likewise. A percentage is null where the mean size is within the margin. Agreement between methods doesn't show that they're right.", "quantities": [{"quantity": "adsorption energy, in eV", "methods_and_checks": ["Plane-wave PAW DFT, with one adsorbate in a periodic slab's cell. A learned potential proposed the poses, r²SCAN+rVV10 relaxed the best, and the other functionals took its lowest structure, which they relaxed again on metals and left as it was elsewhere, so another form may be lower in them. Each value is for the lowest structure found in which the adsorbate stays whole, counted from the clean slab and the free adsorbate, and is negative for binding. A member that reacted in every start, or in effect in its lowest structure, is missing. Reactions weren't searched for and no barrier was calculated, so a member with no remark on a lower product may be only metastable too. Members can also differ in their cell, as each one's coverage shows, and unlike surfaces in their slab's thickness and in how fully they're ended."], "members": [{"member": "bare monoclinic HfO₂(-111)", "note": "0.8 per nm²; Mo bonded to the surface's O at 1.84 Å; its class is unchecked against measurements", "r²SCAN+rVV10": -3.11, "rev-vdW-DF2": -2.63, "RPBE-D3": -2.65, "HSE06-D3": -3.43, "ωB97M-V": -3.29}, {"member": "fluorinated monoclinic HfO₂(-111), with 18.3 F per nm²", "note": "0.8 per nm²; Mo bonded to the surface's F at 2.46 Å; counted from a metastable form of the clean slab; its class is unchecked against measurements", "r²SCAN+rVV10": -0.77, "rev-vdW-DF2": -0.56, "RPBE-D3": -0.61, "HSE06-D3": -0.92, "ωB97M-V": -0.84}, {"member": "hydroxylated monoclinic HfO₂(-111), with 2.3 terminal OH and 2.3 bridging OH per nm²", "note": "0.8 per nm²; Mo bonded to the surface's O at 1.83 Å, with 1 Mo–Cl bond much stretched, with 1 O–H bond of the slab opened; its class is unchecked against measurements; its own record has a doubt", "r²SCAN+rVV10": -2.59, "rev-vdW-DF2": -2.14, "RPBE-D3": -2.2, "HSE06-D3": -2.84, "ωB97M-V": -2.72}], "agreement": {"margin": 0.05, "all methods": {"on_each_member's_sign": {"agree": 3, "disagree": 0}, "on_each_pair's_order": {"agree": 3, "disagree": 0}}, "rev-vdW-DF2 against r²SCAN+rVV10": {"on_each_member's_sign": {"agree": 3, "disagree": 0}, "on_each_pair's_order": {"agree": 3, "disagree": 0}, "mean_difference": 0.38, "mean_absolute_difference_as_percent_of_the_mean_size": 17.6, "mean_absolute_difference_in_changes_between_members_as_percent_of_their_mean_size": 11.5}, "RPBE-D3 against r²SCAN+rVV10": {"on_each_member's_sign": {"agree": 3, "disagree": 0}, "on_each_pair's_order": {"agree": 3, "disagree": 0}, "mean_difference": 0.337, "mean_absolute_difference_as_percent_of_the_mean_size": 15.6, "mean_absolute_difference_in_changes_between_members_as_percent_of_their_mean_size": 12.8}, "HSE06-D3 against r²SCAN+rVV10": {"on_each_member's_sign": {"agree": 3, "disagree": 0}, "on_each_pair's_order": {"agree": 3, "disagree": 0}, "mean_difference": -0.24, "mean_absolute_difference_as_percent_of_the_mean_size": 11.1, "mean_absolute_difference_in_changes_between_members_as_percent_of_their_mean_size": 7.3}, "ωB97M-V against r²SCAN+rVV10": {"on_each_member's_sign": {"agree": 3, "disagree": 0}, "on_each_pair's_order": {"agree": 3, "disagree": 0}, "mean_difference": -0.127, "mean_absolute_difference_as_percent_of_the_mean_size": 5.9, "mean_absolute_difference_in_changes_between_members_as_percent_of_their_mean_size": 4.7}}}]}